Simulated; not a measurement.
{"series": "Wet etching by H₂O₂ with NH₃, as an oxidant, with 3 further water molecules: Si(SiH₃)–SiH₃, with OH or F on the centre", "what_changes": "the number of F groups on the centre", "about": "These values are gathered from the members' own records, and the series may have further members that aren't given here. A pair of members is compared in the methods that have both. The methods disagree on it if two put it in opposite orders, each by more than any stated margin, and it's otherwise too close to tell if one is within that margin. Signs are counted likewise. A percentage is null where the mean size is within the margin. Agreement between methods doesn't show that they're right.", "quantities": [{"quantity": "the free-energy barrier at 25 °C, in kJ/mol, as the largest rise from the separate reactants, their complex or an intermediate", "methods_and_checks": ["Each cluster is a free molecule, whose name gives the bond that breaks after a dash, or as atoms 1 and 2 of its SMILES, and one step's rate isn't a film's etch rate. The functionals' values are def2-TZVPD single points by PySCF 2.15.1, in SMD water unless another continuum is named, on B3LYP-D4's structures, which a learned potential proposed, and with B3LYP-D4's vibrations. Any CCSD(T) is Psi4 1.11's DLPNO, with MP2's correction to the basis limit and ωB97M-V's solvation. The separate reactants are the cluster alone, and the etchant with its waters, each at 1 mol/L but for water, which is pure. Every method's barrier is along the path whose top is the lowest found by ωB97M-V, though it may start from a minimum beside that path, and every method's highest free energy is on that same path, which needn't be the lowest by the other methods. These calculations missed their check against measurements. ωB97M-V's barriers are 13 kJ/mol (17%) off on average for molecules in water, and order 49 of 53 clearly different pairs rightly, but its differences are about as far off as the measured ones are large. Against films' etch rates it's 27 kJ/mol (30%) off for Si, Ge and their compounds, and 44 (54%) too low for metals' oxides. It orders only 24 of 35 clear pairs of films rightly, and wrongly makes nitride faster than silica in dilute HF, and Ge slower than Si in H₂O₂.", "In our oxidations by peroxides, ωB97M-V is on average 14 kJ/mol (about 12% of the barrier) above CCSD(T) at 100 highest saddles whose O–O is over 1.7 Å, by up to 49, but on average level with it at 292 shorter ones. So a barrier with a long O–O is probably too high, and its choice between two mechanisms with unlike O–O lengths is unreliable.", "The products' complex is the lowest oxidised form that was found, which may lie further steps beyond the last saddle.", "The etchant's parts start together, and the cost of bringing them together from a dilute bath is left out."], "members": [{"member": "Si(SiH₃)(OH)₂–SiH₃", "note": "Oxidation in several steps. Its zero leaves out the coming together of NH₃ and H₂O₂ from a dilute bath, whose free energy is +3 kJ/mol by ωB97M-V at 1 mol/L, from three waters round each.", "ωB97M-V": 50.4, "PBE0-D3(BJ)": 52.9, "r²SCAN-D4": 47.0, "LC-ωPBE-D3(BJ)": 62.1, "ωB97M-V in C-PCM": 54.6}, {"member": "Si(SiH₃)F₂–SiH₃", "note": "Oxidation in several steps. Its zero leaves out the coming together of NH₃ and H₂O₂ from a dilute bath, whose free energy is +3 kJ/mol by ωB97M-V at 1 mol/L, from three waters round each.", "ωB97M-V": 33.6, "PBE0-D3(BJ)": 24.7, "r²SCAN-D4": 20.7, "LC-ωPBE-D3(BJ)": 50.0, "ωB97M-V in C-PCM": 34.5}], "agreement": {"margin": 4.0, "all methods": {"on_each_member's_sign": {"agree": 2, "disagree": 0}, "on_each_pair's_order": {"agree": 1, "disagree": 0}}, "PBE0-D3(BJ) against ωB97M-V": {"on_each_member's_sign": {"agree": 2, "disagree": 0}, "on_each_pair's_order": {"agree": 1, "disagree": 0}, "mean_difference": -3.2, "mean_absolute_difference_as_percent_of_the_mean_size": 13.6, "mean_absolute_difference_in_changes_between_members_as_percent_of_their_mean_size": 67.9}, "r²SCAN-D4 against ωB97M-V": {"on_each_member's_sign": {"agree": 2, "disagree": 0}, "on_each_pair's_order": {"agree": 1, "disagree": 0}, "mean_difference": -8.15, "mean_absolute_difference_as_percent_of_the_mean_size": 19.4, "mean_absolute_difference_in_changes_between_members_as_percent_of_their_mean_size": 56.5}, "LC-ωPBE-D3(BJ) against ωB97M-V": {"on_each_member's_sign": {"agree": 2, "disagree": 0}, "on_each_pair's_order": {"agree": 1, "disagree": 0}, "mean_difference": 14.1, "mean_absolute_difference_as_percent_of_the_mean_size": 33.5, "mean_absolute_difference_in_changes_between_members_as_percent_of_their_mean_size": 28.0}, "ωB97M-V in C-PCM against ωB97M-V": {"on_each_member's_sign": {"agree": 2, "disagree": 0}, "on_each_pair's_order": {"agree": 1, "disagree": 0}, "mean_difference": 2.55, "mean_absolute_difference_as_percent_of_the_mean_size": 6.1, "mean_absolute_difference_in_changes_between_members_as_percent_of_their_mean_size": 19.6}}}, {"quantity": "the path's highest free energy above the separate reactants at 25 °C, in kJ/mol", "methods_and_checks": ["Each cluster is a free molecule, whose name gives the bond that breaks after a dash, or as atoms 1 and 2 of its SMILES, and one step's rate isn't a film's etch rate. The functionals' values are def2-TZVPD single points by PySCF 2.15.1, in SMD water unless another continuum is named, on B3LYP-D4's structures, which a learned potential proposed, and with B3LYP-D4's vibrations. Any CCSD(T) is Psi4 1.11's DLPNO, with MP2's correction to the basis limit and ωB97M-V's solvation. The separate reactants are the cluster alone, and the etchant with its waters, each at 1 mol/L but for water, which is pure. Every method's barrier is along the path whose top is the lowest found by ωB97M-V, though it may start from a minimum beside that path, and every method's highest free energy is on that same path, which needn't be the lowest by the other methods. These calculations missed their check against measurements. ωB97M-V's barriers are 13 kJ/mol (17%) off on average for molecules in water, and order 49 of 53 clearly different pairs rightly, but its differences are about as far off as the measured ones are large. Against films' etch rates it's 27 kJ/mol (30%) off for Si, Ge and their compounds, and 44 (54%) too low for metals' oxides. It orders only 24 of 35 clear pairs of films rightly, and wrongly makes nitride faster than silica in dilute HF, and Ge slower than Si in H₂O₂.", "In our oxidations by peroxides, ωB97M-V is on average 14 kJ/mol (about 12% of the barrier) above CCSD(T) at 100 highest saddles whose O–O is over 1.7 Å, by up to 49, but on average level with it at 292 shorter ones. So a barrier with a long O–O is probably too high, and its choice between two mechanisms with unlike O–O lengths is unreliable.", "The products' complex is the lowest oxidised form that was found, which may lie further steps beyond the last saddle.", "The etchant's parts start together, and the cost of bringing them together from a dilute bath is left out."], "members": [{"member": "Si(SiH₃)(OH)₂–SiH₃", "ωB97M-V": 50.4, "PBE0-D3(BJ)": 52.9, "r²SCAN-D4": 47.0, "LC-ωPBE-D3(BJ)": 62.1, "ωB97M-V in C-PCM": 54.6}, {"member": "Si(SiH₃)F₂–SiH₃", "ωB97M-V": 21.7, "PBE0-D3(BJ)": 24.7, "r²SCAN-D4": 20.7, "LC-ωPBE-D3(BJ)": 41.9, "ωB97M-V in C-PCM": 28.1}], "agreement": {"margin": 4.0, "all methods": {"on_each_member's_sign": {"agree": 2, "disagree": 0}, "on_each_pair's_order": {"agree": 1, "disagree": 0}}, "PBE0-D3(BJ) against ωB97M-V": {"on_each_member's_sign": {"agree": 2, "disagree": 0}, "on_each_pair's_order": {"agree": 1, "disagree": 0}, "mean_difference": 2.75, "mean_absolute_difference_as_percent_of_the_mean_size": 7.6, "mean_absolute_difference_in_changes_between_members_as_percent_of_their_mean_size": 1.7}, "r²SCAN-D4 against ωB97M-V": {"on_each_member's_sign": {"agree": 2, "disagree": 0}, "on_each_pair's_order": {"agree": 1, "disagree": 0}, "mean_difference": -2.2, "mean_absolute_difference_as_percent_of_the_mean_size": 6.1, "mean_absolute_difference_in_changes_between_members_as_percent_of_their_mean_size": 8.4}, "LC-ωPBE-D3(BJ) against ωB97M-V": {"on_each_member's_sign": {"agree": 2, "disagree": 0}, "on_each_pair's_order": {"agree": 1, "disagree": 0}, "mean_difference": 16.0, "mean_absolute_difference_as_percent_of_the_mean_size": 44.2, "mean_absolute_difference_in_changes_between_members_as_percent_of_their_mean_size": 29.6}, "ωB97M-V in C-PCM against ωB97M-V": {"on_each_member's_sign": {"agree": 2, "disagree": 0}, "on_each_pair's_order": {"agree": 1, "disagree": 0}, "mean_difference": 5.3, "mean_absolute_difference_as_percent_of_the_mean_size": 14.7, "mean_absolute_difference_in_changes_between_members_as_percent_of_their_mean_size": 7.7}}}]}